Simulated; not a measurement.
{"formula": "Sr2Tc2Ge2N", "space_group": "C2/m", "property": "Bader charges", "method": {"name": "r²SCAN, with Bader's analysis of the density", "program": "our DFT code", "known_error": "In our tests on over 100 crystals, our DFT code's and VASP's mean charges of an element differed by 0.01 e in the median, and by about 0.3 e at most, in perchlorates, where our DFT code's match a calculation with all the electrons."}, "notes": ["A Bader charge is not an oxidation state: in a salt it's usually smaller, and in an alloy it also counts how the atoms share the space.", "Our own script averages the atoms' charges, and gives any maximum of the density on a bond between two like atoms of a non-metal or metalloid to those atoms.", "Electrons between the atoms, as in an electride, count as an atom's unless the density has a maximum there."], "structure": {"cell": {"a": 11.408, "b": 4.014, "c": 7.49, "beta": 124.05}, "sites": [["Sr", "4i", 0.4382, 0, 0.6932], ["Tc", "4i", 0.1856, 0, 0.0658], ["Ge", "4i", 0.1775, 0, 0.7271], ["N", "2a", 0, 0, 0]], "relaxed_in": "r²SCAN", "starting_structure": "a guess, made by putting other elements into another crystal's structure, and relaxing or resizing it with learned potentials"}, "values": {"mean_charges_e": {"Sr": 1.39, "Tc": 0.1, "Ge": -0.8, "N": -1.36}, "mean_basin_volumes_Å3": {"Sr": 18.7, "Tc": 19.6, "Ge": 25.7, "N": 14.1}}, "ground_state": {"method": "r²SCAN", "program": "our DFT code", "energy_above_hull_meV_per_atom": 0, "magnetic_order": "none"}, "run_times": {"this_property": ["Our DFT code, r²SCAN single point with Bader charges (7 atoms, 672 k-points): 17 s on 16 vCPUs (Intel Xeon)."]}}